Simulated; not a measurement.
{"material": "P-4m2 Si₃Ge(210) [diamond structure (310)] on I-42d AgAlSe₂(110)", "family": "junctions of semiconductors and insulators", "design": {"substrate": "AgAlSe2", "film": "Si3Ge", "fit": 1}, "method": "One abrupt interface between two stoichiometric slabs in vacuum, at 0 K, with the film strained to the substrate. Indices are on the axes of each space group's standard setting. Each crystal was relaxed beforehand in r²SCAN+rVV10 in VASP. The learned potential PET-MAD ranked its faces and endings, and with D3 chose the arrangement, and but for magnetic metals and some other magnets set the film's thinning and inner displacements and each slab's far face, which DFT holds as they are. r²SCAN+rVV10 in our DFT code (PAW, 480 eV, dipole correction) relaxed up to 6 Å on each side of the interface, and the same atoms of each slab alone, for up to three pairs of endings. The values are those of the pair with the highest work of separation less the cost of its two cuts, which is the potential's less what the bare slabs gain in DFT. Band edges are those of the unstrained bulk crystals in HSE06, plus any spin–orbit shift from r²SCAN in VASP, lined up by the atoms' potentials in each slab's middle, and followed to the interface along any field there.", "check_against_measurements": {"summary": "The valence offsets were compared with published measurements on 103 pairs, whatever face was measured, and the conduction offsets on 40, many of them derived from measured gaps. They were 0.91 and 0.93 eV off (root mean square). Half of the valence offsets were within 0.38 eV, but 19 missed by over 1 eV, and the worst by 3.9 eV. Sorted afterwards, those with a face that is said to be made neutral by a partly filled plane, or with a warning of a field, did no better than predicting no change, and those with a gap of over 6 eV were about 1.2 eV off. The work and the dipole are unchecked. About a fifth of the library was added after this comparison: most of its magnets, ordered alloys and semimetals, every crystal of over 24 atoms, and those with Pr, Nd or a noble gas.", "properties": {"valence offset": {"bar": "missed, with a mean error in a change of 0.92 eV, against a bar of 0.35 and 1.76 for predicting no change", "least_change_taken_as_resolved": "0.95 eV"}, "conduction offset": {"bar": "missed, with a mean error in a change of 0.70 eV, against a bar of 0.35 and 1.42 for predicting no change", "least_change_taken_as_resolved": "0.95 eV"}}}, "known_limit": "Our DFT code often warns that a k-mesh, which is shifted off Γ, lacks the crystal's symmetry. For 107 bulk crystals with that warning, the HSE06 gaps were within 0.1 eV of VASP's. Its effect on the slabs is untested.", "warnings": ["Under this face, Si₃Ge's ordered cell has planes with unlike shares of Si and Ge, where a random alloy's are alike. So its bare levels and the values belong to this ordering and ending, and needn't be the alloy's.", "Si₃Ge is a small ordered cell, which stands for a crystal whose mixed atoms are usually disordered. Its gap and band edges may differ from a random one's by a few tenths of an eV.", "Nothing tests how far the two crystals would react in time, or whether this interface could be grown. Other faces, endings or oxygen contents can give very different values."], "caution": "Some of these results are doubtful; see the notes after them.", "substrate": {"formula": "AgAlSe2", "space_group": "I-42d", "lattice_lengths_A": [5.976, 5.976, 10.875], "face": "(110)", "cells_in_the_ending": 1, "outer_planes_before_relaxing": "AgAlSe, Se at 0.3 Å, AgAlSe at 2.2 Å, Se at 2.4 Å", "on_the_relaxed_bare_face": "each element's outermost atom lies at a depth of 0.0 Å for Se, 1.1 Å for Ag and 1.2 Å for Al", "hse06_gap_eV": 2.31, "r2scan_rvv10_gap_without_spin_orbit_coupling_eV": 1.78, "spin_orbit_coupling_included": true, "bare_ionisation_energy_eV": 6.36, "bare_electron_affinity_eV": 4.05}, "film": {"formula": "Si3Ge", "space_group": "P-4m2", "lattice_lengths_A": [3.868, 3.868, 5.496], "face": "(210)", "cells_in_the_ending": 1, "outer_planes_before_relaxing": "Si, SiGe at 0.9 Å, Si₂ at 1.7 Å, SiGe at 2.6 Å (the cut goes through a plane of Si₂, and leaves it partly filled, with Si)", "on_the_relaxed_bare_face": "each element's outermost atom lies at a depth of 0.0 Å for Ge and 0.2 Å for Si", "note": "The lattice lengths are the unstrained crystal's, and the bare levels the strained film's.", "hse06_gap_eV": 0.82, "r2scan_rvv10_gap_without_spin_orbit_coupling_eV": 0.47, "spin_orbit_coupling_included": true, "bare_ionisation_energy_eV": 5.13, "bare_electron_affinity_eV": 4.31}, "fit": "2 cells of Si₃Ge(210) on 2 of AgAlSe₂(110), with [1-20] along [1-10], in 91.9 Å² and 188 atoms; the film is strained by −1.1% and −2.3% in the plane and +1.3% along its normal", "values": {"valence_offset_eV": 1.15, "conduction_offset_eV": -0.33, "work_of_separation_J_per_m2": 1.3, "shortest_distance_across_A": 2.33, "interface_dipole_eV": -0.08, "alignment": "straddling (type I), with the lower conduction edge in Si₃Ge and the higher valence edge in Si₃Ge"}, "standard_errors": {}, "definitions": {"valence_offset_eV": "The film's valence edge less the substrate's.", "conduction_offset_eV": "The film's conduction edge less the substrate's.", "work_of_separation_J_per_m2": "The energy to part the interface into two relaxed slabs, with the film still strained.", "shortest_distance_across_A": "The shortest distance between an atom of the substrate and one of the film.", "interface_dipole_eV": "How far joining raises the film's levels against the substrate's, from where a common vacuum level puts them."}, "search": ["the learned potential PET-MAD, with D3's dispersion, relaxed 32 placings, and has a work of separation of 1.30 J/m² for this one", "AgAlSe₂ ends, before relaxing and in one cell of its face, in AgAlSe, Se at 0.3 Å, AgAlSe at 2.2 Å, Se at 2.4 Å", "Si₃Ge ends, before relaxing and in one cell of its face, in Si, SiGe at 0.9 Å, Si₂ at 1.7 Å, SiGe at 2.6 Å (the cut goes through a plane of Si₂, and leaves it partly filled, with Si)", "Si₃Ge's indices are on its ordered cell's axes, and its (210) is the (310) face of its parent diamond structure", "the far face of Si₃Ge, away from the interface, is capped with hydrogen, which the count of atoms includes"], "other_endings": [], "bonding": "shortest distance across 2.33 Å (Si–Se, the film's atom first); contacts within 1.17 times their covalent radii and 0.7 Å of both atoms' shortest: Si–Se 3.3 per nm² at 2.33–2.44 Å, Si–Ag 1.1 per nm² at 2.38 Å, Si–Al 1.1 per nm² at 2.40 Å, Ge–Ag 1.1 per nm² at 2.52 Å, Ge–Al 1.1 per nm² at 2.57 Å", "structure": {"cell_A": [[5.186, 6.673, 0.0], [-8.587, 6.673, 0.0], [0.0, 0.0, 56.0]], "symbols": "Se Ag Al Se Se Ag Al Se Se Ag Al Se Se Ag Al Se Se Ag Al Se Se Ag Al Se Se Ag Al Se Se Ag Al Se Se Ag Al Se Se Ag Al Se Se Ag Al Se Se Ag Al Se Se Ag Al Se Se Ag Al Se Se Ag Al Se Se Ag Al Se Se Ag Al Se Se Ag Al Se Si Ge Si Si Si Ge Si Si Si Ge Si Si Si Ge Si Si Si Ge Si Si Si Ge Si Si Si Ge Si Si Si Ge Si Si Si Ge Si Si Si Ge Si Si Si Ge Si Si Si Ge Si Si Si Ge Si Si H H H H H H Si Ge Si Si Si Ge Si Si Si Ge Si Si Si Ge Si Si Si Ge Si Si Si Ge Si Si Si Ge Si Si Si Ge Si Si Si Ge Si Si Si Ge Si Si Si Ge Si Si Si Ge Si Si Si Ge Si Si H H H H H H", "substrate_atoms": 72, "positions_from_the_learned_potential_A": [[0.32, 2.67, 6.68], [-0.28, 0.43, 7.79], [2.09, 3.53, 7.83], [2.6, 5.79, 7.36], [-4.91, 9.13, 9.22], [-0.52, 3.2, 9.09], [-5.17, 6.74, 9.34], [-0.51, 5.88, 9.57], [2.89, 5.98, 11.31], [2.58, 3.35, 11.47], [5.17, 6.67, 11.47], [0.11, 2.38, 11.59], [-0.72, 5.72, 13.42], [-5.14, 6.67, 13.57], [-0.85, 3.34, 13.57], [-4.83, 9.3, 13.73], [0.32, 2.62, 15.53], [0.0, 0.0, 15.69], [2.59, 3.34, 15.69], [2.72, 5.72, 15.84], [-5.02, 9.05, 17.64], [-0.85, 3.34, 17.8], [-5.14, 6.67, 17.8], [-0.53, 5.96, 17.95], [2.91, 5.99, 19.77], [2.58, 3.37, 19.88], [0.0, 0.04, 19.88], [0.12, 2.41, 20.1], [-0.74, 5.77, 21.88], [-5.07, 6.6, 22.25], [-0.77, 3.38, 22.1], [-4.84, 9.22, 22.12], [0.37, 2.65, 24.09], [-8.17, 6.71, 24.09], [-5.9, 9.98, 24.14], [2.85, 5.72, 23.87], [-1.38, 9.34, 6.68], [-1.98, 7.11, 7.79], [0.39, 10.2, 7.83], [-4.29, 5.79, 7.36], [1.98, 9.13, 9.22], [-2.22, 9.88, 9.09], [1.72, 6.74, 9.34], [-7.4, 5.88, 9.57], [-4.0, 5.98, 11.31], [-4.3, 3.35, 11.47], [-1.71, 6.67, 11.47], [-1.59, 9.06, 11.59], [-2.42, 12.39, 13.42], [1.74, 6.67, 13.57], [-2.55, 10.01, 13.57], [-3.13, 2.62, 13.73], [-1.38, 9.3, 15.53], [-1.7, 6.67, 15.69], [-4.29, 3.34, 15.69], [-4.16, 5.72, 15.84], [1.87, 9.05, 17.64], [-2.55, 10.01, 17.8], [1.74, 6.67, 17.8], [-7.42, 5.96, 17.95], [-4.01, 5.99, 19.81], [-4.25, 3.35, 19.9], [-1.73, 6.66, 19.89], [-1.52, 9.04, 20.04], [-2.34, 12.36, 21.77], [1.6, 6.94, 21.87], [-2.61, 10.0, 21.91], [-3.11, 2.82, 22.24], [-1.36, 9.24, 23.86], [-1.73, 6.28, 24.28], [-4.19, 3.41, 24.3], [-4.29, 5.77, 24.73], [-4.93, 4.0, 48.22], [0.83, 6.78, 47.35], [-2.78, 4.15, 47.31], [-2.82, 6.26, 46.35], [-1.29, 10.43, 46.47], [-2.26, 2.61, 45.58], [-0.72, 6.83, 45.55], [-0.76, 8.99, 44.7], [-4.41, 6.44, 44.67], [-0.15, 5.31, 43.81], [1.34, 9.5, 43.82], [-3.86, 4.98, 42.94], [-2.3, 9.14, 42.94], [1.93, 8.01, 42.06], [-1.76, 5.5, 42.06], [-1.78, 7.66, 41.19], [-5.39, 5.14, 41.19], [-1.18, 4.0, 40.3], [0.31, 8.17, 40.31], [0.29, 10.33, 39.44], [-3.32, 7.81, 39.43], [0.89, 6.67, 38.55], [-2.8, 4.17, 38.56], [-2.82, 6.33, 37.69], [-1.24, 10.48, 37.68], [-2.22, 2.67, 36.8], [-0.73, 6.84, 36.81], [-0.74, 9.0, 35.94], [-4.35, 6.48, 35.93], [-0.14, 5.34, 35.05], [1.35, 9.51, 35.05], [-3.85, 5.0, 34.18], [-2.28, 9.15, 34.18], [1.93, 8.01, 33.29], [-1.76, 5.5, 33.3], [-1.78, 7.66, 32.43], [-5.39, 5.14, 32.42], [-1.18, 4.0, 31.54], [0.31, 8.17, 31.55], [0.35, 10.34, 30.73], [-3.33, 7.81, 30.64], [0.91, 6.69, 29.79], [-2.8, 4.21, 29.73], [-2.89, 6.36, 28.8], [-1.14, 10.54, 28.99], [-2.18, 2.66, 27.98], [-0.76, 6.83, 28.08], [-0.68, 9.01, 27.29], [-4.45, 6.72, 26.95], [-0.24, 5.52, 26.16], [1.46, 8.77, 26.24], [-2.38, 9.91, 25.91], [-5.21, 5.34, 48.83], [0.09, 9.69, 49.32], [0.66, 5.56, 48.23], [0.53, 7.96, 48.26], [-1.73, 4.11, 48.36], [-3.19, 7.17, 47.46], [-0.64, 0.67, 48.22], [-3.46, 10.11, 47.35], [-7.08, 7.49, 47.31], [1.48, 2.92, 46.35], [3.01, 7.09, 46.47], [-6.55, 5.95, 45.58], [-5.01, 10.16, 45.55], [3.54, 5.65, 44.7], [-0.12, 3.11, 44.67], [-4.44, 8.65, 43.81], [-2.95, 12.84, 43.82], [0.43, 1.65, 42.94], [1.99, 5.8, 42.94], [-2.36, 11.34, 42.06], [-6.06, 8.84, 42.06], [2.51, 4.33, 41.19], [-1.1, 1.81, 41.19], [-5.47, 7.34, 40.3], [-3.98, 11.51, 40.31], [4.59, 7.0, 39.44], [0.98, 4.48, 39.43], [-3.4, 10.01, 38.55], [-7.09, 7.5, 38.56], [1.48, 2.99, 37.69], [3.05, 7.14, 37.68], [-6.51, 6.01, 36.8], [-5.02, 10.17, 36.81], [3.55, 5.66, 35.94], [-0.06, 3.14, 35.93], [-4.44, 8.67, 35.05], [-2.95, 12.84, 35.05], [0.44, 1.66, 34.18], [2.01, 5.81, 34.18], [-2.36, 11.34, 33.29], [-6.06, 8.84, 33.3], [2.51, 4.33, 32.43], [-1.1, 1.81, 32.42], [-5.47, 7.34, 31.54], [-3.98, 11.51, 31.55], [4.65, 7.0, 30.73], [0.97, 4.5, 30.69], [-3.35, 10.03, 29.78], [-7.07, 7.51, 29.75], [1.46, 3.02, 28.94], [3.13, 7.19, 29.02], [-6.49, 6.01, 27.96], [-5.05, 10.21, 28.09], [3.67, 5.72, 27.32], [-0.09, 3.47, 27.27], [-4.58, 8.98, 26.12], [-2.82, 12.26, 26.21], [1.95, 6.41, 25.89], [-0.92, 2.0, 48.83], [4.38, 6.35, 49.32], [-3.63, 8.89, 48.23], [-3.76, 11.3, 48.26], [-6.02, 7.45, 48.36], [1.1, 3.84, 47.46]], "relaxed_positions_A": [[0.32, 2.67, 6.68], [-0.28, 0.43, 7.79], [2.09, 3.53, 7.83], [2.6, 5.79, 7.36], [-4.91, 9.13, 9.22], [-0.52, 3.2, 9.09], [-5.17, 6.74, 9.34], [-0.51, 5.88, 9.57], [2.89, 5.98, 11.31], [2.58, 3.35, 11.47], [5.17, 6.67, 11.47], [0.11, 2.38, 11.59], [-0.72, 5.72, 13.42], [-5.14, 6.67, 13.57], [-0.85, 3.34, 13.57], [-4.83, 9.3, 13.73], [0.32, 2.62, 15.53], [0.0, 0.0, 15.69], [2.59, 3.34, 15.69], [2.72, 5.72, 15.84], [-5.02, 9.05, 17.64], [-0.85, 3.34, 17.8], [-5.14, 6.67, 17.8], [-0.53, 5.96, 17.95], [2.92, 5.98, 19.76], [2.58, 3.37, 19.9], [0.01, 0.04, 19.9], [0.11, 2.41, 20.1], [-0.76, 5.77, 21.89], [-5.06, 6.61, 22.28], [-0.78, 3.37, 22.12], [-4.83, 9.22, 22.13], [0.35, 2.65, 24.1], [-8.19, 6.71, 24.1], [-5.91, 9.97, 24.16], [2.84, 5.71, 23.89], [-1.38, 9.34, 6.68], [-1.98, 7.11, 7.79], [0.39, 10.2, 7.83], [-4.29, 5.79, 7.36], [1.98, 9.13, 9.22], [-2.22, 9.88, 9.09], [1.72, 6.74, 9.34], [-7.4, 5.88, 9.57], [-4.0, 5.98, 11.31], [-4.3, 3.35, 11.47], [-1.71, 6.67, 11.47], [-1.59, 9.06, 11.59], [-2.42, 12.39, 13.42], [1.74, 6.67, 13.57], [-2.55, 10.01, 13.57], [-3.13, 2.62, 13.73], [-1.38, 9.3, 15.53], [-1.7, 6.67, 15.69], [-4.29, 3.34, 15.69], [-4.16, 5.72, 15.84], [1.87, 9.05, 17.64], [-2.55, 10.01, 17.8], [1.74, 6.67, 17.8], [-7.42, 5.96, 17.95], [-4.02, 6.0, 19.81], [-4.27, 3.37, 19.89], [-1.72, 6.66, 19.9], [-1.53, 9.04, 20.04], [-2.33, 12.37, 21.78], [1.61, 6.92, 21.87], [-2.6, 10.01, 21.93], [-3.12, 2.8, 22.23], [-1.36, 9.23, 23.87], [-1.78, 6.4, 24.27], [-4.18, 3.39, 24.29], [-4.3, 5.75, 24.75], [-4.92, 3.99, 48.24], [0.84, 6.76, 47.36], [-2.77, 4.13, 47.32], [-2.8, 6.24, 46.37], [-1.27, 10.41, 46.49], [-2.24, 2.6, 45.59], [-0.7, 6.81, 45.56], [-0.74, 8.97, 44.71], [-4.4, 6.43, 44.68], [-0.14, 5.3, 43.82], [1.36, 9.49, 43.83], [-3.85, 4.97, 42.95], [-2.29, 9.13, 42.95], [1.94, 7.99, 42.07], [-1.75, 5.49, 42.07], [-1.77, 7.65, 41.21], [-5.38, 5.13, 41.2], [-1.17, 3.99, 40.31], [0.32, 8.16, 40.32], [0.31, 10.32, 39.45], [-3.3, 7.8, 39.45], [0.91, 6.66, 38.56], [-2.79, 4.15, 38.57], [-2.8, 6.31, 37.7], [-1.23, 10.47, 37.69], [-2.2, 2.65, 36.81], [-0.71, 6.82, 36.82], [-0.73, 8.98, 35.95], [-4.34, 6.46, 35.94], [-0.13, 5.32, 35.06], [1.36, 9.49, 35.06], [-3.84, 4.98, 34.2], [-2.27, 9.13, 34.19], [1.94, 7.99, 33.3], [-1.75, 5.49, 33.31], [-1.77, 7.65, 32.44], [-5.38, 5.13, 32.44], [-1.17, 3.99, 31.55], [0.32, 8.16, 31.56], [0.36, 10.31, 30.74], [-3.33, 7.81, 30.65], [0.93, 6.69, 29.79], [-2.79, 4.19, 29.76], [-2.89, 6.34, 28.83], [-1.13, 10.51, 29.0], [-2.19, 2.65, 28.0], [-0.75, 6.8, 28.11], [-0.67, 8.98, 27.29], [-4.45, 6.71, 26.98], [-0.27, 5.54, 26.1], [1.48, 8.76, 26.25], [-2.4, 9.9, 25.93], [-5.19, 5.32, 48.84], [0.1, 9.67, 49.33], [0.68, 5.54, 48.25], [0.54, 7.94, 48.27], [-1.71, 4.1, 48.37], [-3.18, 7.16, 47.47], [-0.62, 0.65, 48.24], [-3.45, 10.1, 47.36], [-7.06, 7.47, 47.32], [1.49, 2.9, 46.37], [3.02, 7.08, 46.49], [-6.54, 5.93, 45.59], [-5.0, 10.15, 45.56], [3.55, 5.64, 44.71], [-0.1, 3.09, 44.68], [-4.43, 8.63, 43.82], [-2.94, 12.82, 43.83], [0.45, 1.63, 42.95], [2.01, 5.79, 42.95], [-2.35, 11.33, 42.07], [-6.04, 8.82, 42.07], [2.53, 4.31, 41.21], [-1.08, 1.79, 41.2], [-5.46, 7.32, 40.31], [-3.97, 11.49, 40.32], [4.6, 6.98, 39.45], [0.99, 4.46, 39.45], [-3.39, 9.99, 38.56], [-7.08, 7.49, 38.57], [1.49, 2.98, 37.7], [3.06, 7.13, 37.69], [-6.5, 5.99, 36.81], [-5.01, 10.16, 36.82], [3.56, 5.65, 35.95], [-0.05, 3.12, 35.94], [-4.42, 8.66, 35.06], [-2.93, 12.83, 35.06], [0.45, 1.64, 34.2], [2.03, 5.79, 34.19], [-2.35, 11.33, 33.3], [-6.04, 8.82, 33.31], [2.53, 4.31, 32.44], [-1.08, 1.79, 32.44], [-5.46, 7.32, 31.55], [-3.97, 11.49, 31.56], [4.66, 6.99, 30.75], [0.97, 4.51, 30.7], [-3.35, 10.02, 29.77], [-7.06, 7.48, 29.77], [1.48, 3.0, 28.95], [3.15, 7.18, 29.03], [-6.48, 5.98, 27.98], [-5.04, 10.22, 28.09], [3.7, 5.72, 27.31], [-0.14, 3.59, 27.36], [-4.6, 8.95, 26.12], [-2.8, 12.26, 26.19], [1.94, 6.4, 25.92], [-0.9, 1.99, 48.84], [4.4, 6.33, 49.33], [-3.62, 8.88, 48.25], [-3.75, 11.28, 48.27], [-6.01, 7.43, 48.37], [1.12, 3.82, 47.47]], "largest_force_eV_per_A": 0.018}, "notes_on_the_results": {"warnings": ["Si₃Ge's bare levels, and so the dipole, are those of its partly filled plane, and may be far from a real surface's. So may the line-up, where the crystals hardly bond.", "Alone, the slab of Si₃Ge has rearranged, moving an atom of Si by 1.3 Å, much as in the joined cell. Its bare levels are that slab's, and the work is measured against it."]}, "run_times": ["structure search with the learned potential PET-MAD and D3 (188 atoms): 519 s on 16 vCPUs (AMD EPYC).", "r²SCAN+rVV10 potentials and edges of a bulk crystal in our DFT code, 2 runs (4 to 8 atoms): 4 to 6 s each on 16 vCPUs (AMD EPYC).", "HSE06 band edges of a bulk crystal in our DFT code, 2 runs (4 to 8 atoms): 7 to 9 s each on 16 vCPUs (AMD EPYC).", "r²SCAN+rVV10 relaxation of a slab in our DFT code, 3 runs (72 to 188 atoms): 56 to 317 s each on 16 vCPUs (AMD EPYC).", "r²SCAN+rVV10 single point of a slab in our DFT code, 3 runs (72 to 188 atoms): 44 to 491 s each on 16 vCPUs (AMD EPYC, Intel Xeon)."]}